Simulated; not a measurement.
{"reaction": "GaH(CH3)2 + SiH4 → GaH2(CH3) + SiH3CH3", "what": "Exchange of ligands in the gas: CH3 on Ga changes places with H on the Si of SiH4.", "about": "One reaction of two uncharged molecules in the gas. The first is a precursor for atomic layer or chemical vapour deposition, a fragment of one or the product of its earlier exchanges, and the other a co-reactant, etchant, by-product or radical that it may meet. Such reactions run where doses overlap, and are only analogues of those on a surface. The reaction was listed by rule, so the same pair may react faster in another way, and its molecules may never have been made. Each is taken as a monomer, though some, such as BH3 and many of Al's, dimerise. Formulas show which atoms are joined, and no multiple bonds.", "method": {"program": "PySCF 2.15.1, in Gaussian basis sets with density fitting. Elements beyond Kr have scalar-relativistic core potentials, and lighter ones no relativity.", "search": "The learned potential OrbMol-v2 searched each molecule's shapes, conformers and spins. It sought the path from random guesses with the bonds half made, and by drawing the free molecules together, and followed each saddle down on both sides. Isomers of one complex are taken to interconvert freely.", "structures": "The lowest few forms of each molecule and the lowest path's saddles were relaxed in ωB97X-D3(BJ), in def2-TZVP with def2-SVP on C and H. So were that path's intermediates, and the reactants' complex and the deepest one where the potential binds them by over 34 kJ/mol, in one whole spin. That functional also gave the harmonic vibrations (by finite differences), the dipoles, the Mayer bond orders and the Hirshfeld charges, whose free atoms are spherical, spin-restricted Hartree–Fock ones.", "energies": "Single points on those structures in def2-TZVPD, with no counterpoise correction. ωB97M-V is the main method, and each molecule has the spin that is lowest in it. Open shells are unrestricted, and so is a singlet saddle, pair's complex or molecule with a partly filled d shell, where ωB97X-D3(BJ) finds that lower. Those states were tested for stability only in that functional, from which the others start. The d⁰ molecules of Cr, Ru and Os were tested too, unless a doubt says otherwise, but are taken as open shells only where all four functionals prefer that by 8 kJ/mol or more, since exact exchange favours it. Other singlet molecules are restricted and untested. r²SCAN has no exact exchange, and usually puts barriers too low. Spin–orbit coupling is left out, but for the levels of free O, OH and halogen atoms, which are from separate first-order PBE0 runs in our DFT code.", "CCSD(T)": "On restricted Hartree–Fock orbitals with a frozen core, in def2-TZVPP, plus MP2's change on going to def2-QZVPP. It isn't extrapolated to a complete basis. Transition metals' outer s and p shells, and the d shells of Ga to Br and In to I, are correlated in these valence bases with no counterpoise correction, which overbinds their saddles and complexes (by up to 26 kJ/mol, or 39%, in a few tests in MP2).", "thermal_terms": "Ideal gases at 1 bar, of rigid rotors with unscaled harmonic vibrations, each in one conformer. The entropy of modes under about 100 cm⁻¹ is damped by Grimme's formula. All the methods share these terms.", "rates": "Transition-state theory from the free reactants over each saddle, with Eckart's tunnelling. That is in series with their meeting, as hard spheres 5 Å across, and with the products' parting, by detailed balance with such a meeting (or for a single product, with its falling apart at kT/h). They're forward rates, in the limit of high pressure, with any complex in a steady state. An error of 10 kJ/mol changes one eightfold at 300 °C. The shared entropies' error can be tenfold too, and isn't in the spread."}, "known_errors": ["Against measurements on small molecules, ωB97M-V missed three of our five marks. Its reaction enthalpies are off by 7 kJ/mol on average (8%) in 27 cases with no transition metal, which passed, and by 20 (24%) in 14 with one, which missed. Its 16 rates of abstraction are off threefold on average, which passed. Its 12 other rates are off twentyfold, and their changes between like cases by 106%, which missed. The worst are its only two of transition metals: Ti(NMe2)4 with NH3 is ten million times too slow, for no known reason, and Fe(CO)4 with H2, which changes spin, 20,000 times too fast. Its 20 activation energies are off by 7 kJ/mol (42%), which missed. In that order CCSD(T), which lacks that Ti case, is off by 6%, 16%, elevenfold, eightfold and 21%. Four more cases have no calculated rate. Nearly all the rates are of silanes and germanes, and none is of Mo, W, Ru, Rh or Ir, nor of an exchange between centres, a silylation, an addition to an oxo or a transfer of O.", "In 47 random cases with a rate, most of them small, a separate search from other random starts gave one over ten times higher in 1 (2%), by 300,000 times, and over ten times lower in 2.", "DFT refines only the potential's lowest saddle for a stage, unless that fails. "], "molecules": {"GaH(CH3)2": {"spin": "singlet", "reacting_bonds": ["Ga–C 1.97 Å, order 1.03"], "charges_e": ["Ga +0.47"], "dipole_D": 0.68, "symmetry_number": 2}, "SiH4": {"spin": "singlet", "reacting_bonds": ["Si–H 1.48 Å, order 0.96"], "charges_e": ["Si +0.29"], "dipole_D": 0.0, "symmetry_number": 12}, "GaH2(CH3)": {"spin": "singlet", "reacting_bonds": ["Ga–H 1.57 Å, order 0.95"], "charges_e": ["Ga +0.43"], "dipole_D": 0.77, "symmetry_number": 2}, "SiH3CH3": {"spin": "singlet", "reacting_bonds": ["Si–C 1.87 Å, order 1.10"], "charges_e": ["Si +0.31"], "dipole_D": 0.83, "symmetry_number": 3}}, "reaction_enthalpy_at_298_K_kJ_mol": {"ωB97M-V": -8.7, "PW6B95-D3(BJ)": -7.7, "PBE0-D3(BJ)": -8.9, "r²SCAN-D4": -8.3, "CCSD(T)": -3.0, "range": "5.9 kJ/mol, of values near zero", "signs": "agree"}, "of_which_zero_point_kJ_mol": 1.7, "reaction_entropy_at_298_K_J_mol_K": 8.2, "ωB97M-V_reaction_free_energy_at_1_bar_kJ_mol": {"100 °C": -12.1, "200 °C": -13.4, "300 °C": -14.8, "400 °C": -16.3}, "paths": [{"whole_spin": "singlet", "tries": 128, "path": "The lowest found. A lower one may exist.", "stages": [{"saddle_between": "the reactants' complex and the products' complex, by descents on the potential, whose saddle is like this one", "imaginary_mode_cm-1": "422i", "enthalpy_over_the_free_reactants_at_298_K_kJ_mol": {"ωB97M-V": 113.8, "PW6B95-D3(BJ)": 107.1, "PBE0-D3(BJ)": 99.6, "r²SCAN-D4": 97.1, "CCSD(T)": 112.4, "range": "16.7 kJ/mol, 16% of their mean size", "signs": "agree"}, "of_which_zero_point_kJ_mol": 12.8, "entropy_at_298_K_J_mol_K": -155.1, "parting": ["Ga–C 2.14 Å, order 0.55", "Si–H 1.70 Å, order 0.44"], "forming": ["Ga–H 1.67 Å, order 0.45", "Si–C 2.26 Å, order 0.56"], "other_bonds_between_the_two": ["Ga–Si 2.62 Å, order 0.32"], "charge_on_the_first_reactants_atoms_e": 0.04, "structure_Å": "Ga 0.00 0.00 0.00; C -1.20 -1.77 -0.05; H -0.87 -2.66 0.51; H -1.94 -2.07 -0.81; H -1.78 -1.16 0.66; C 1.02 -0.09 1.68; H 0.34 -0.02 2.54; H 1.74 0.73 1.75; H 1.57 -1.04 1.75; H -0.89 1.15 -0.57; Si 0.31 -1.95 -1.73; H 1.75 -2.23 -2.04; H 1.00 -0.47 -1.25; H -0.39 -1.34 -2.88; H -0.18 -3.36 -1.59"}]}], "rates": {"°C": [100, 200, 300, 400], "log10_rate_constant_cm3_per_molecule_and_s": {"ωB97M-V": [-30.4, -26.8, -24.4, -22.8], "PW6B95-D3(BJ)": [-29.4, -26.1, -23.8, -22.2], "PBE0-D3(BJ)": [-28.4, -25.2, -23.2, -21.7], "r²SCAN-D4": [-28.0, -25.0, -22.9, -21.5], "CCSD(T)": [-30.2, -26.6, -24.3, -22.7], "range": [2.4, 1.8, 1.5, 1.3]}, "ωB97M-V_log10_chance_per_collision": [-21.0, -17.5, -15.2, -13.5], "ωB97M-V_limited_at_300_°C_by": "a saddle", "ωB97M-V_tunnelling_factor_at_the_highest_saddle": [1.1, 1.1, 1.1, 1.0]}, "run_times": ["search over shapes, conformers and spins, with the learned potential OrbMol-v2, 4 runs (5 to 10 atoms): 13 to 16 s each on 4 vCPUs (Intel Xeon).", "ωB97X-D3(BJ) relaxations and vibrations, and single points in four functionals, in PySCF, 4 runs (5 to 10 atoms): 24 to 181 s each on 4 vCPUs (AMD EPYC, Intel Xeon).", "search for a reaction's path, with the learned potential OrbMol-v2, 2 runs (15 atoms): 245 to 248 s each on 16 vCPUs (Intel Xeon).", "ωB97X-D3(BJ) saddle search and vibrations, and single points in four functionals, in PySCF (15 atoms): 328 s on 8 vCPUs (Intel Xeon).", "CCSD(T) in a triple-zeta basis, and MP2 in that and a quadruple-zeta one, in PySCF (15 atoms): 1,319 s on 16 vCPUs (AMD EPYC).", "CCSD(T) in a triple-zeta basis, and MP2 in that and a quadruple-zeta one, in PySCF (10 atoms): 109 s on 8 vCPUs (Intel Xeon).", "CCSD(T) in a triple-zeta basis, and MP2 in that and a quadruple-zeta one, in PySCF, 3 runs (5 to 8 atoms): 38 to 87 s each on 4 vCPUs (AMD EPYC)."]}